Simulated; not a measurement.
{"formula": "LiCa2CoN2", "space_group": "P4_2/mnm", "property": "magnetic ground state among collinear orders", "method": {"name": "r²SCAN", "program": "dft", "known_error": "On insulators without a U in our tests, it told rightly whether a magnet has a net moment or is an antiferromagnet in 124 of 135, missed measured ordered moments by 0.4 μB on average, and gave an order to 9 of 22 that really have none. Its competing phases and elements may have used any of our builds. Put on one zero, their energies agreed within 0.13 meV per atom in nine of ten, but about one magnetic run in fifty ended in another state."}, "notes": ["The moments are spins alone, and a site's is that within a sphere whose radius is about 0.4 of its atom's shortest bond."], "caution": "Some of these results are doubtful; see the notes after them.", "values": {"magnetic_order": "ferromagnetic", "kind_of_order_is_decided_in_this_method": true, "net_moment_μB_per_formula_unit": 2.0, "magnetisation_T": 0.25, "site_moments_μB": {"Co": 1.57, "N": 0.13}, "list_of_orders": [{"order": "parallel spins", "energy_meV_per_magnetic_atom": 0}, {"order": "spins opposed in 1/4 of the Co–Co pairs at 4.99 Å, 1/4 at 5.23 Å and half at 6.70 Å", "energy_meV_per_magnetic_atom": 6.6}, {"order": "spins opposed in half of the Co–Co pairs at 4.99 Å, none at 5.23 Å and all at 6.70 Å", "energy_meV_per_magnetic_atom": 10.8}, {"order": "spins opposed in half of the Co–Co pairs at 4.99 Å, half at 5.23 Å and none at 6.70 Å", "energy_meV_per_magnetic_atom": 13.8}, {"order": "spins opposed in all of the Co–Co pairs at 4.99 Å, none at 5.23 Å and none at 6.70 Å", "energy_meV_per_magnetic_atom": 23}]}, "structure": {"cell": {"a": 5.231, "c": 6.7}, "sites": [["Li", "2a", 0, 0, 0], ["Ca", "4d", 0, 0.5, 0.25], ["Co", "2b", 0, 0, 0.5], ["N", "4f", 0.26, 0.26, 0]], "relaxed_in": "r²SCAN", "starting_structure": "a guess, made by putting other elements into another crystal's structure, and relaxing or resizing it with learned potentials"}, "ground_state": {"method": "r²SCAN", "program": "dft", "energy_above_hull_meV_per_atom": 0}, "notes_on_the_results": {"notes": ["By their coarse meshes of k-points, the list's energies can be several meV off.", "This is the lowest state found from nine collinear starts. The list's distances and energies, per Co, are from rougher runs with fewer k-points, on the structure relaxed from parallel spins. With the full k-points, and relaxed only where that promised a gain, the best other state of short period (spins opposed in half of the pairs at 4.99 Å, half at 5.23 Å and all at 6.70 Å) lies 13.9 meV per Co higher. An order that turns over less often, as with two layers up and two down, or unevenly, as with one spin in four, lies closer to parallel spins, at +6.6 meV per Co with the full k-points, but isn't counted as the best other state. At least one more order whose period is longer than the shortest in its direction lies closer too, and isn't counted either. The list leaves out further states, from +13.9 up.", "Without a U, the gap in r²SCAN of a compound with moments on an open d shell can be several times too narrow."]}}